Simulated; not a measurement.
{"series": "Adsorption of compounds of Ru on amorphous Al₂O₃ with 7.2 OH per nm²", "what_changes": "the ligands", "about": "These values are gathered from the members' own records, and the series may have further members that aren't given here. A pair of members is compared in the methods that have both. The methods disagree on it if two put it in opposite orders, each by more than any stated margin, and it's otherwise too close to tell if one is within that margin. Signs are counted likewise. A percentage is null where the mean size is within the margin. Agreement between methods doesn't show that they're right.", "quantities": [{"quantity": "adsorption energy, in eV", "methods_and_checks": ["Plane-wave PAW DFT, with one adsorbate in a periodic slab's cell. A learned potential proposed the poses, r²SCAN+rVV10 relaxed the best, and the other functionals took its lowest structure, which they relaxed again on metals and left as it was elsewhere, so another form may be lower in them. Each value is for the lowest structure found in which the adsorbate stays whole, counted from the clean slab and the free adsorbate, and is negative for binding. A member that reacted in every start, or in effect in its lowest structure, is missing. Reactions weren't searched for and no barrier was calculated, so a member with no remark on a lower product may be only metastable too. Members can also differ in their cell, as each one's coverage shows, and unlike surfaces in their slab's thickness and in how fully they're ended."], "members": [{"member": "RuO4", "note": "0.9 per nm²; Ru partly bonded to the surface's O at 2.60 Å, hydrogen-bonded, reaching below the outermost atoms; counted from a metastable form of the clean slab; its class is unchecked against measurements", "r²SCAN+rVV10": -0.91, "rev-vdW-DF2": -0.68, "RPBE-D3": -0.76, "HSE06-D3": -0.86, "ωB97M-V": -0.8}, {"member": "RuCp2", "note": "0.9 per nm²; no bond to the surface; counted from a metastable form of the clean slab; its class is unchecked against measurements", "r²SCAN+rVV10": -0.87, "rev-vdW-DF2": -0.75, "RPBE-D3": -0.87, "HSE06-D3": -0.97, "ωB97M-V": -0.94}, {"member": "Ru(chd)(CO)3", "note": "0.9 per nm²; O partly bonded to the surface's Al at 2.30 Å; counted from a metastable form of the clean slab; its class is unchecked against measurements", "r²SCAN+rVV10": -0.94, "rev-vdW-DF2": -0.79, "RPBE-D3": -0.83, "HSE06-D3": -0.99, "ωB97M-V": -0.97}, {"member": "RuCpEt(CO)2", "note": "0.9 per nm²; O bonded to the surface's Al at 2.20 Å; counted from a metastable form of the clean slab; its class is unchecked against measurements", "r²SCAN+rVV10": -1.01, "rev-vdW-DF2": -0.88, "RPBE-D3": -0.92, "HSE06-D3": -1.07, "ωB97M-V": -1.03}, {"member": "Ru(dmbd)(CO)3", "note": "0.9 per nm²; O partly bonded to the surface's Al at 2.42 Å; counted from a metastable form of the clean slab; its class is unchecked against measurements", "r²SCAN+rVV10": -0.98, "rev-vdW-DF2": -0.85, "RPBE-D3": -0.94, "HSE06-D3": -1.04, "ωB97M-V": -1.01}, {"member": "Ru(C6H6)(chd)", "note": "0.9 per nm²; no bond to the surface; counted from a metastable form of the clean slab; its class is unchecked against measurements", "r²SCAN+rVV10": -0.99, "rev-vdW-DF2": -0.84, "RPBE-D3": -0.98, "HSE06-D3": -1.09, "ωB97M-V": -1.1}, {"member": "Ru(EtCp)2", "note": "0.5 per nm²; no bond to the surface; counted from a metastable form of the clean slab; its class is unchecked against measurements", "r²SCAN+rVV10": -1.1, "rev-vdW-DF2": -0.93, "RPBE-D3": -1.07, "HSE06-D3": -1.18, "ωB97M-V": -1.18}, {"member": "Ru(EtCp)(dmpd)", "note": "0.9 per nm²; no bond to the surface; counted from a metastable form of the clean slab; its class is unchecked against measurements", "r²SCAN+rVV10": -1.3, "rev-vdW-DF2": -1.15, "RPBE-D3": -1.31, "HSE06-D3": -1.41, "ωB97M-V": -1.37}, {"member": "Ru(acac)3", "note": "0.5 per nm²; O bonded to the surface's Al at 1.82 Å, hydrogen-bonded, with 1 Ru–O bond much stretched, with 1 Al–O bond of the slab opened; counted from a metastable form of the clean slab; its class is unchecked against measurements; its own record has a doubt", "r²SCAN+rVV10": -1.99, "rev-vdW-DF2": -1.68, "RPBE-D3": -1.77, "HSE06-D3": -2.03, "ωB97M-V": -2.09}], "agreement": {"margin": 0.05, "all methods": {"on_each_member's_sign": {"agree": 9, "disagree": 0}, "on_each_pair's_order": {"agree": 26, "disagree": 0, "too_close_to_tell": 10}}, "rev-vdW-DF2 against r²SCAN+rVV10": {"on_each_member's_sign": {"agree": 9, "disagree": 0}, "on_each_pair's_order": {"agree": 27, "disagree": 0, "too_close_to_tell": 9}, "mean_difference": 0.171, "mean_absolute_difference_as_percent_of_the_mean_size": 15.3, "mean_absolute_difference_in_changes_between_members_as_percent_of_their_mean_size": 19.0}, "RPBE-D3 against r²SCAN+rVV10": {"on_each_member's_sign": {"agree": 9, "disagree": 0}, "on_each_pair's_order": {"agree": 27, "disagree": 0, "too_close_to_tell": 9}, "mean_difference": 0.0711, "mean_absolute_difference_as_percent_of_the_mean_size": 6.5, "mean_absolute_difference_in_changes_between_members_as_percent_of_their_mean_size": 27.2}, "HSE06-D3 against r²SCAN+rVV10": {"on_each_member's_sign": {"agree": 9, "disagree": 0}, "on_each_pair's_order": {"agree": 28, "disagree": 0, "too_close_to_tell": 8}, "mean_difference": -0.0611, "mean_absolute_difference_as_percent_of_the_mean_size": 6.4, "mean_absolute_difference_in_changes_between_members_as_percent_of_their_mean_size": 15.7}, "ωB97M-V against r²SCAN+rVV10": {"on_each_member's_sign": {"agree": 9, "disagree": 0}, "on_each_pair's_order": {"agree": 28, "disagree": 0, "too_close_to_tell": 8}, "mean_difference": -0.0444, "mean_absolute_difference_as_percent_of_the_mean_size": 6.1, "mean_absolute_difference_in_changes_between_members_as_percent_of_their_mean_size": 21.0}}}]}